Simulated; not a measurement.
{"formula": "Pd3Sb2Se2", "space_group": "C2/m", "property": "plasma frequency and Fermi velocity", "method": {"name": "r²SCAN", "program": "The DFT code and BoltzTraP2 26.3.1", "known_error": "In our tests on 28 metals, its plasma frequencies missed the measured ones by 13% in the median and were mostly too high, most of all in the magnets Fe and FeSn, at 1.7 and 2.6 times the measured."}, "notes": ["BoltzTraP2 interpolated the bands from 518 irreducible k-points. The sums over the Fermi surface are at 300 K, without spin–orbit coupling. The plasma frequency is Drude's, unscreened. All electrons are taken to have one mean free path λ, which isn't calculated. Correlations that make electrons heavier are left out."], "structure": {"cell": {"a": 11.72, "b": 8.373, "c": 8.308, "beta": 133.28}, "sites": [["Pd", "4e", 0.25, 0.25, 0], ["Pd", "4g", 0, 0.2005, 0], ["Pd", "4i", 0.464, 0, 0.6746], ["Sb", "4i", 0.2517, 0, 0.23], ["Sb", "4i", 0.3179, 0, 0.8407], ["Se", "8j", 0.0324, 0.2044, 0.3274]], "relaxed_in": "r²SCAN", "starting_structure": "a guess, made by putting other elements into another crystal's structure, and relaxing or resizing it with learned potentials"}, "values": {"plasma_frequency_eV": 3.49, "rms_fermi_velocity_1e5_m_per_s": 5.92, "resistivity_times_mean_free_path_1e-16_ohm_m2": 25.2, "lowest_plasma_frequency_eV": 2.92, "highest_plasma_frequency_eV": 3.94, "resistivity_times_mean_free_path_along_best_axis_1e-16_ohm_m2": 20.6, "resistivity_times_mean_free_path_along_worst_axis_1e-16_ohm_m2": 32.6}, "ground_state": {"method": "r²SCAN", "program": "dft", "energy_above_hull_meV_per_atom": 80, "magnetic_order": "none"}, "notes_on_the_results": {"notes": ["The plasma frequency is 3.94 eV at 5° from a, 3.52 along b and 2.92 at 5° from the normal to the ab plane, with a root mean square of 3.49. On their own k-mesh, these sums have 0.28 states per eV and atom at the Fermi level.", "The resistivity times λ is 20.6 × 10⁻¹⁶ Ω m² at 5° from a, 25.0 along b and 32.6 at 5° from the normal to the ab plane, with a harmonic mean of 25.2."]}, "run_times": {"this_property": ["r²SCAN single point with band energies, 5 runs (14 atoms, 180 k-points): from 22 s (bands at 78 k-points) to 67 s (bands at 320 k-points) on 16 vCPUs, summing to 3.8 min.", "BoltzTraP2, band interpolation and Boltzmann transport, 3 runs (14 atoms): from 3 s (4 bands, 78 irreducible k-points) to 5 s (5 bands, 518 irreducible k-points) on 4 vCPUs (AMD EPYC), summing to 12 s.", "Together these used 61 vCPU-minutes."]}}